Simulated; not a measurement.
{"reaction": "TiH2Cl2 + AlH3 → TiH3Cl + AlH2Cl", "what": "Exchange of ligands in the gas: Cl on Ti changes places with H on the Al of AlH3.", "about": "One reaction of two uncharged molecules in the gas. The first is a precursor for atomic layer or chemical vapour deposition, a fragment of one or the product of its earlier exchanges, and the other a co-reactant, etchant, by-product or radical that it may meet. Such reactions run where doses overlap, and are only analogues of those on a surface. The reaction was listed by rule, so the same pair may react faster in another way, and its molecules may never have been made. Each is taken as a monomer, though some, such as BH3 and many of Al's, dimerise. Formulas show which atoms are joined, and no multiple bonds.", "method": {"program": "PySCF 2.15.1, in Gaussian basis sets with density fitting. Elements beyond Kr have scalar-relativistic core potentials, and lighter ones no relativity.", "search": "The learned potential OrbMol-v2 searched each molecule's shapes, conformers and spins. It sought the path from random guesses with the bonds half made, and by drawing the free molecules together, and followed each saddle down on both sides. Isomers of one complex are taken to interconvert freely.", "structures": "The lowest few forms of each molecule and the lowest path's saddles were relaxed in ωB97X-D3(BJ), in def2-TZVP with def2-SVP on C and H. So were that path's intermediates, and the reactants' complex and the deepest one where the potential binds them by over 34 kJ/mol, in one whole spin. That functional also gave the harmonic vibrations (by finite differences), the dipoles, the Mayer bond orders and the Hirshfeld charges, whose free atoms are spherical, spin-restricted Hartree–Fock ones.", "energies": "Single points on those structures in def2-TZVPD, with no counterpoise correction. ωB97M-V is the main method, and each molecule has the spin that is lowest in it. Open shells are unrestricted, and so is a singlet saddle, pair's complex or molecule with a partly filled d shell, where ωB97X-D3(BJ) finds that lower. Those states were tested for stability only in that functional, from which the others start. The d⁰ molecules of Cr, Ru and Os were tested too, unless a doubt says otherwise, but are taken as open shells only where all four functionals prefer that by 8 kJ/mol or more, since exact exchange favours it. Other singlet molecules are restricted and untested. r²SCAN has no exact exchange, and usually puts barriers too low. Spin–orbit coupling is left out, but for the levels of free O, OH and halogen atoms, which are from separate first-order PBE0 runs in our DFT code.", "CCSD(T)": "On restricted Hartree–Fock orbitals with a frozen core, in def2-TZVPP, plus MP2's change on going to def2-QZVPP. It isn't extrapolated to a complete basis. Transition metals' outer s and p shells, and the d shells of Ga to Br and In to I, are correlated in these valence bases with no counterpoise correction, which overbinds their saddles and complexes (by up to 26 kJ/mol, or 39%, in a few tests in MP2).", "thermal_terms": "Ideal gases at 1 bar, of rigid rotors with unscaled harmonic vibrations, each in one conformer. The entropy of modes under about 100 cm⁻¹ is damped by Grimme's formula. All the methods share these terms.", "rates": "Transition-state theory from the free reactants over each saddle, with Eckart's tunnelling. That is in series with their meeting, as hard spheres 5 Å across, and with the products' parting, by detailed balance with such a meeting (or for a single product, with its falling apart at kT/h). They're forward rates, in the limit of high pressure, with any complex in a steady state. An error of 10 kJ/mol changes one eightfold at 300 °C. The shared entropies' error can be tenfold too, and isn't in the spread."}, "known_errors": ["Against measurements on small molecules, ωB97M-V missed three of our five marks. Its reaction enthalpies are off by 7 kJ/mol on average (8%) in 27 cases with no transition metal, which passed, and by 20 (24%) in 14 with one, which missed. Its 16 rates of abstraction are off threefold on average, which passed. Its 12 other rates are off twentyfold, and their changes between like cases by 106%, which missed. The worst are its only two of transition metals: Ti(NMe2)4 with NH3 is ten million times too slow, for no known reason, and Fe(CO)4 with H2, which changes spin, 20,000 times too fast. Its 20 activation energies are off by 7 kJ/mol (42%), which missed. In that order CCSD(T), which lacks that Ti case, is off by 6%, 16%, elevenfold, eightfold and 21%. Four more cases have no calculated rate. Nearly all the rates are of silanes and germanes, and none is of Mo, W, Ru, Rh or Ir, nor of an exchange between centres, a silylation, an addition to an oxo or a transfer of O.", "In 47 random cases with a rate, most of them small, a separate search from other random starts gave one over ten times higher in 1 (2%), by 300,000 times, and over ten times lower in 2.", "DFT refines only the potential's lowest saddle for a stage, unless that fails. "], "molecules": {"TiH2Cl2": {"spin": "singlet", "reacting_bonds": ["Ti–Cl 2.16 Å, order 1.14"], "dipole_D": 0.38, "symmetry_number": 2}, "AlH3": {"spin": "singlet", "reacting_bonds": ["Al–H 1.59 Å, order 0.95"], "charges_e": ["Al +0.49"], "dipole_D": 0.0, "symmetry_number": 6}, "TiH3Cl": {"spin": "singlet", "reacting_bonds": ["Ti–H 1.68 Å, order 0.97"], "dipole_D": 0.77, "symmetry_number": 3}, "AlH2Cl": {"spin": "singlet", "reacting_bonds": ["Al–Cl 2.10 Å, order 1.18"], "charges_e": ["Al +0.52"], "dipole_D": 1.3, "symmetry_number": 2}}, "reaction_enthalpy_at_298_K_kJ_mol": {"ωB97M-V": 38.9, "PW6B95-D3(BJ)": 46.1, "PBE0-D3(BJ)": 46.9, "r²SCAN-D4": 50.8, "CCSD(T)": 51.5, "range": "12.6 kJ/mol, 27% of their mean size", "signs": "agree"}, "of_which_zero_point_kJ_mol": -0.1, "reaction_entropy_at_298_K_J_mol_K": 8.3, "ωB97M-V_reaction_free_energy_at_1_bar_kJ_mol": {"100 °C": 35.6, "200 °C": 34.5, "300 °C": 33.4, "400 °C": 32.2}, "paths": [{"whole_spin": "singlet", "tries": 64, "path": "The lowest found. A lower one may exist.", "stages": [{"no_barrier": "On the potential the free reactants can fall together into the products' complex with no barrier. ωB97X-D3(BJ) single points at 21 places on that approach, from +0 to -149 kJ/mol over those molecules in their lowest spins, show none over 4 kJ/mol, though one between two of them wouldn't show, and that functional and basis tend to bind more than ωB97M-V does."}], "lowest_complexes_found": [{"what": "the reactants' complex", "enthalpy_over_the_free_reactants_at_298_K_kJ_mol": {"ωB97M-V": -147.1, "PW6B95-D3(BJ)": -159.8, "PBE0-D3(BJ)": -167.1, "r²SCAN-D4": -168.3, "range": "21.2 kJ/mol, 13% of their mean size", "signs": "agree"}, "entropy_at_298_K_J_mol_K": -143.8, "parting": ["Ti–Cl 2.17 Å, order 1.17", "Al–H 1.74 Å, order 0.42"], "forming": ["Ti–H 1.78 Å, order 0.52", "Al–Cl 4.14 Å, order 0.00"], "other_bonds_between_the_two": ["Ti–Al 2.73 Å, order 0.46", "H–Al 1.72 Å, order 0.47"], "charge_on_the_first_reactants_atoms_e": -0.04}]}], "rates": {"no_saddle": "The methods enter only by the reaction's free energy, so their agreement says nothing of the rate's error.", "°C": [100, 200, 300, 400], "log10_rate_constant_cm3_per_molecule_and_s": {"ωB97M-V": [-14.4, -13.2, -12.4, -11.8], "PW6B95-D3(BJ)": [-15.4, -14.0, -13.0, -12.4], "PBE0-D3(BJ)": [-15.5, -14.1, -13.1, -12.4], "r²SCAN-D4": [-16.1, -14.5, -13.5, -12.7], "CCSD(T)": [-16.2, -14.6, -13.5, -12.8], "range": [1.8, 1.4, 1.1, 1.0]}, "ωB97M-V_log10_chance_per_collision": [-5.1, -3.9, -3.1, -2.6], "ωB97M-V_limited_at_300_°C_by": "the products' parting, so this is only a ceiling, and the need to line up can make the real rate far lower"}, "doubts": ["Some of these results are doubtful; see the notes after them."], "notes_on_the_results": {"doubts": ["At 100 °C and 1 bar a complex's free energy in ωB97M-V is 93 kJ/mol under both the free reactants' and the products'. So once collisions have cooled it the pair can be held there, and the products may come far more slowly than this rate, which counts only free reactants."]}, "run_times": ["search over shapes, conformers and spins, with the learned potential OrbMol-v2, 4 runs (4 to 5 atoms): 13 to 14 s each on 4 vCPUs (Intel Xeon).", "ωB97X-D3(BJ) relaxations and vibrations, and single points in four functionals, in PySCF, 4 runs (4 to 5 atoms): 15 to 83 s each on 4 vCPUs (AMD EPYC, Intel Xeon).", "search for a reaction's path, with the learned potential OrbMol-v2 (9 atoms): 166 s on 16 vCPUs (AMD EPYC).", "ωB97X-D3(BJ) single points along a path, in PySCF (9 atoms): 387 s on 8 vCPUs (Intel Xeon).", "ωB97X-D3(BJ) relaxation of a complex, its vibrations, and single points in four functionals, in PySCF (9 atoms): 537 s on 8 vCPUs (Intel Xeon).", "CCSD(T) in a triple-zeta basis, and MP2 in that and a quadruple-zeta one, in PySCF, 4 runs (4 to 5 atoms): 7 to 156 s each on 4 vCPUs (AMD EPYC)."]}